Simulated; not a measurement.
{"material": "amorphous Si₈₄Ti₁₀Y₆ oxynitride with 28% N", "family": "silicate, aluminate and oxynitride glasses", "design": {"Al": 0, "Mg": 0, "Sr": 0, "La": 0, "Y": 6, "Sc": 0, "Ta": 0, "Ti": 10, "nitrogen": 28}, "nominal_atomic_percent": {"Si": 30.79, "Ti": 3.67, "Y": 2.2, "O": 45.61, "N": 17.74}, "method": "One small cell of this glass, which a learned potential quenched from the melt. r²SCAN in the DFT code relaxed the atoms without spin, in a cell whose volume the potential had set, and HSE06 was run on the result. A gap lies between a cell's highest filled and lowest empty levels at Γ, so tail and defect states count. The formation energy is from the elements' crystals and O₂ and N₂ molecules, with no correction. The quench is many orders of magnitude faster than any real melt's, and the glass has no hydrogen or pores, so a deposited film may be denser or lighter. This composition may crystallise, unmix or lose nitrogen when it is really melted.", "check_against_measurements": "None of these values has been checked against measurements.", "atoms_in_the_cell": {"N": 15, "O": 37, "Si": 26, "Ti": 3, "Y": 1}, "shows_crystalline_order": false, "formation_energy_ev_per_atom": -2.302, "r2scan_gap_ev": 1.467, "hse06_gap_ev": 2.614, "relaxation": {"converged": true, "steps": 10, "energy_change_ev": -0.166, "largest_force_left_ev_per_angstrom": 0.015}, "structure_from_the_learned_potential": {"cubic_cell_side_angstrom": 10.297, "positions_angstrom": {"N": [[3.026, 1.269, 2.363], [3.174, 3.956, 3.645], [2.103, 0.572, 7.833], [6.509, 7.541, 5.496], [1.544, 6.428, 4.899], [1.703, 8.793, 3.449], [8.71, 5.573, 1.596], [4.621, 9.848, 8.983], [8.144, 3.587, 2.919], [2.792, 6.33, 2.483], [4.921, 2.002, 10.097], [2.911, 5.667, 7.65], [3.879, 4.374, 0.908], [1.901, 1.597, 5.016], [9.429, 8.525, 4.588]], "O": [[0.496, 4.718, 3.238], [4.493, 1.799, 4.753], [9.693, 9.72, 8.812], [6.921, 2.346, 5.127], [7.28, 0.648, 9.195], [5.216, 2.65, 2.373], [3.288, 3.048, 6.961], [9.844, 9.742, 2.018], [7.633, 8.498, 3.029], [8.633, 3.852, 7.129], [9.9, 7.364, 10.281], [3.605, 6.777, 10.145], [4.396, 8.213, 3.945], [5.873, 5.087, 2.639], [8.497, 6.0, 4.262], [5.408, 0.054, 1.448], [9.244, 4.968, 9.377], [10.116, 6.087, 7.216], [5.174, 7.128, 7.912], [4.935, 4.243, 8.632], [10.035, 1.646, 9.335], [9.458, 2.72, 4.936], [6.113, 10.133, 5.141], [7.493, 6.067, 7.574], [1.153, 8.442, 6.275], [6.395, 8.036, 0.321], [0.712, 2.782, 7.099], [6.596, 4.126, 0.352], [5.613, 1.44, 7.279], [5.211, 5.099, 6.295], [1.542, 10.219, 0.153], [2.7, 8.176, 8.237], [4.085, 9.209, 6.353], [1.224, 5.392, 0.485], [8.769, 1.283, 7.043], [3.303, 8.808, 1.564], [8.329, 0.798, 3.566]], "Si": [[9.894, 5.802, 0.312], [8.14, 2.336, 4.064], [2.055, 1.961, 6.621], [5.073, 3.711, 10.131], [8.871, 5.263, 7.843], [0.848, 0.389, 9.081], [5.751, 1.363, 5.625], [8.899, 9.61, 3.346], [1.992, 5.291, 3.662], [3.068, 2.143, 3.992], [3.684, 6.891, 8.511], [8.798, 0.828, 8.583], [7.227, 4.554, 1.787], [9.197, 4.975, 3.153], [5.61, 0.959, 8.86], [5.235, 8.769, 5.245], [9.519, 2.665, 6.531], [2.793, 5.709, 0.86], [4.038, 4.43, 7.282], [4.507, 4.139, 2.521], [4.56, 1.442, 1.469], [7.952, 7.542, 4.433], [0.821, 8.095, 4.724], [6.131, 6.398, 6.777], [3.367, 9.633, 7.786], [3.113, 7.957, 2.964]], "Ti": [[1.761, 10.124, 1.997], [4.89, 8.925, 0.397], [1.462, 6.691, 6.798]], "Y": [[8.438, 8.68, 0.509]]}}, "structure_relaxed_by_dft": {"cubic_cell_side_angstrom": 10.297, "positions_angstrom": {"N": [[3.045, 1.264, 2.362], [3.168, 3.937, 3.65], [2.101, 0.582, 7.824], [6.515, 7.533, 5.537], [1.537, 6.426, 4.887], [1.747, 8.839, 3.524], [8.711, 5.571, 1.591], [4.658, 9.892, 8.975], [8.142, 3.582, 2.909], [2.769, 6.332, 2.491], [4.93, 2.043, 10.074], [2.873, 5.686, 7.617], [3.881, 4.382, 0.929], [1.9, 1.553, 5.015], [9.443, 8.513, 4.592]], "O": [[0.491, 4.705, 3.242], [4.489, 1.823, 4.76], [9.693, 9.739, 8.857], [6.939, 2.336, 5.119], [7.307, 0.705, 9.177], [5.24, 2.659, 2.349], [3.285, 3.048, 6.934], [9.831, 9.681, 2.025], [7.603, 8.497, 3.082], [8.576, 3.775, 7.161], [9.912, 7.325, 10.213], [3.591, 6.756, 10.144], [4.412, 8.182, 3.972], [5.885, 5.084, 2.646], [8.513, 6.003, 4.257], [5.396, 0.072, 1.397], [9.242, 4.92, 9.376], [10.048, 6.01, 7.157], [5.153, 7.127, 7.934], [4.89, 4.316, 8.648], [10.062, 1.69, 9.274], [9.468, 2.73, 4.924], [6.099, 10.137, 5.126], [7.455, 6.017, 7.617], [1.139, 8.404, 6.329], [6.417, 8.116, 0.312], [0.719, 2.819, 7.069], [6.597, 4.13, 0.343], [5.625, 1.468, 7.26], [5.181, 5.102, 6.297], [1.531, 10.29, 0.178], [2.724, 8.22, 8.311], [4.096, 9.221, 6.365], [1.212, 5.374, 0.492], [8.829, 1.226, 7.003], [3.308, 8.805, 1.605], [8.336, 0.791, 3.556]], "Si": [[9.887, 5.774, 0.295], [8.155, 2.327, 4.058], [2.041, 1.961, 6.607], [5.067, 3.749, 10.129], [8.835, 5.202, 7.844], [0.868, 0.431, 9.081], [5.753, 1.368, 5.606], [8.887, 9.587, 3.353], [1.986, 5.268, 3.665], [3.059, 2.118, 4.004], [3.649, 6.884, 8.505], [8.819, 0.843, 8.562], [7.228, 4.553, 1.777], [9.195, 4.965, 3.145], [5.629, 1.002, 8.843], [5.244, 8.767, 5.258], [9.518, 2.644, 6.523], [2.78, 5.705, 0.868], [4.005, 4.438, 7.281], [4.514, 4.148, 2.539], [4.564, 1.473, 1.436], [7.961, 7.536, 4.454], [0.828, 8.119, 4.753], [6.109, 6.38, 6.806], [3.389, 9.641, 7.8], [3.109, 7.948, 3.019]], "Ti": [[1.826, 10.104, 2.002], [4.902, 8.932, 0.377], [1.393, 6.639, 6.765]], "Y": [[8.524, 8.705, 0.445]]}}, "run_times": ["a learned potential's quench at 7 K/ps in LAMMPS, 4 melts to a run, 4 runs (401 atoms): 3,124 to 5,419 s each on 4 vCPUs (AMD EPYC).", "a learned potential's quench of 6 small cells in LAMMPS (79 atoms): 187 s on 4 vCPUs (AMD EPYC).", "r²SCAN relaxation, 6 runs (79 to 82 atoms): 28 to 158 s each on 16 vCPUs (AMD EPYC, Intel Xeon).", "r²SCAN single point, 6 runs (79 to 82 atoms): 7 to 11 s each on 16 vCPUs (Intel Xeon).", "HSE06 single point, 6 runs (79 to 82 atoms): 19 to 37 s each on 16 vCPUs (Intel Xeon)."]}